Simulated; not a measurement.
{"formula": "LiBi2RuO6", "space_group": "P2_1/c", "property": "magnetic ground state among collinear orders", "method": {"name": "r²SCAN", "program": "dft", "known_error": "On insulators without a U in our tests, it told rightly whether a magnet has a net moment or is an antiferromagnet in 124 of 135, missed measured ordered moments by 0.4 μB on average, and gave an order to 9 of 22 that really have none. Its competing phases and elements may have used any of our builds. Put on one zero, their energies agreed within 0.13 meV per atom in nine of ten, but about one magnetic run in fifty ended in another state."}, "notes": ["The moments are spins alone, and a site's is that within a sphere whose radius is about 0.4 of its atom's shortest bond. That holds only a third to three quarters of a 4d or 5d ion's spin.", "A label such as O1 counts that element's sites, in the structure's order.", "The values with spin–orbit coupling rest on a further run, with no atom moved and the spins started along c. All the others leave it out.", "With spin–orbit coupling a gap in r²SCAN is usually too narrow, so it needn't be nearer the real one than the gap without.", "The magnetic orders were compared without spin–orbit coupling, which is strong on Ru, and can change which is lowest."], "caution": "Some of these results are doubtful; see the notes after them.", "values": {"magnetic_order": "antiferromagnetic", "kind_of_order_is_decided_in_this_method": true, "net_moment_μB_per_formula_unit": 0.0, "site_moments_μB": {"Ru": [1.45, -1.45], "O1": [0.09, -0.09], "O2": [0.12, -0.12], "O3": [0.08, -0.08]}, "with_spin_orbit": {"sizes_of_spin_moments_μB": {"Ru": 1.43}}, "without_it_on_the_same_k_points": {"sizes_of_spin_moments_μB": {"Ru": 1.45}}, "list_of_orders": [{"order": "the ground state's order (spins opposed in none of the Ru–Ru pairs at 5.41 Å, all at 5.54 Å and none at 5.88 Å)", "energy_meV_per_magnetic_atom": -69}, {"order": "spins opposed in all of the Ru–Ru pairs at 5.41 Å, half at 5.54 Å and all at 5.88 Å", "energy_meV_per_magnetic_atom": -48}, {"order": "spins opposed in none of the Ru–Ru pairs at 5.41 Å, half at 5.54 Å and all at 5.88 Å", "energy_meV_per_magnetic_atom": -47}, {"order": "spins opposed in all of the Ru–Ru pairs at 5.41 Å, none at 5.54 Å and none at 5.88 Å", "energy_meV_per_magnetic_atom": -45}, {"order": "parallel spins", "energy_meV_per_magnetic_atom": 0}]}, "structure": {"cell": {"a": 5.414, "b": 5.851, "c": 9.384, "beta": 124.8}, "sites": [["Li", "2a", 0, 0, 0], ["Bi", "4e", 0.2338, 0.0633, 0.7413], ["Ru", "2d", 0.5, 0, 0.5], ["O", "4e", 0.154, 0.1714, 0.4613], ["O", "4e", 0.2666, 0.7192, 0.4404], ["O", "4e", 0.3648, 0.0423, 0.258]], "relaxed_in": "r²SCAN", "starting_structure": "a guess, made by putting other elements into another crystal's structure, and relaxing or resizing it with learned potentials"}, "ground_state": {"method": "r²SCAN", "program": "dft", "energy_above_hull_meV_per_atom": 9}, "notes_on_the_results": {"notes": ["By their coarse meshes of k-points, the list's energies can be several meV off.", "Spins are parallel out to 5.41 Å, and opposed in all of the Ru–Ru pairs at 5.53 Å and in all at 5.56 Å. The spins form alternating (001) layers, 3.9 Å apart.", "This is the lowest state found from nine collinear starts. The list's distances and energies, per Ru, are from rougher runs with fewer k-points, on the structure relaxed from parallel spins. With the two compared states relaxed and with the full k-points, this state lies 71 meV per Ru below parallel spins. The list leaves out further states, from −40 up.", "Without a U, the gap in r²SCAN of a compound with moments on an open d shell can be several times too narrow."]}}